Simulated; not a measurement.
{"formula": "Sr4PdTi3O12", "space_group": "P-1", "property": "effective masses", "method": {"name": "r²SCAN without spin–orbit coupling or phonons, as the bare bands' conductivity masses, averaged over each edge's carriers at 300 K", "program": "The DFT code and BoltzTraP2 26.3.1"}, "notes": ["A carrier's mass is the harmonic mean over directions.", "The distance to the next band is the least at one k-point, among the states within 0.1 eV of the edge.", "Values are capped at 50 mₑ. A heavier mass is only rough, and the interpolation's noise can make it far too light.", "The calculated cell is nearly 4 copies of a smaller one. That folds the bands, so the next band can be the same one, brought from another wavevector.", "The remaining notes are on the crystal's structure and ground state.", "In our tests on compounds of Rh, Ir, Pd, Pt or Au with oxygen or a halogen, the gap in r²SCAN was typically 30 to 50% narrower than HSE06's, which may itself be too wide."], "caution": "Some of these results are doubtful; see the notes after them.", "structure": {"cell": {"a": 5.515, "b": 5.515, "c": 7.85, "alpha": 90, "beta": 90.06, "gamma": 90}, "sites": [["Sr", "2i", 0.0004, 0.4999, 0.7481], ["Sr", "2i", 0.4995, 0.9997, 0.2519], ["Pd", "1a", 0, 0, 0], ["Ti", "1b", 0, 0, 0.5], ["Ti", "1e", 0.5, 0.5, 0], ["Ti", "1h", 0.5, 0.5, 0.5], ["O", "2i", -0.0001, 0.9955, 0.2528], ["O", "2i", 0.2205, 0.2853, 0.002], ["O", "2i", 0.2339, 0.7337, 0.5018], ["O", "2i", 0.2663, 0.2339, 0.4982], ["O", "2i", 0.2853, 0.7795, 0.9979], ["O", "2i", 0.5, 0.4963, 0.7497]], "relaxed_in": "r²SCAN", "starting_structure": "a guess, made by putting other elements into another crystal's structure, and relaxing or resizing it with learned potentials"}, "values": {"electron_mass_mₑ": 0.39, "electron_masses_by_direction_mₑ": {"along c": "over 50", "across that direction": 0.26}, "electron_density_of_states_mass_mₑ": 1.2, "effective_density_of_conduction_states_at_300_K_per_cm3": 3.3e+19, "distance_to_the_next_conduction_band_eV": 0.34, "hole_mass_mₑ": 3.7, "hole_masses_by_direction_mₑ": {"along c": 40, "across that direction": 2.5}, "hole_density_of_states_mass_mₑ": 8.9, "effective_density_of_valence_states_at_300_K_per_cm3": 6.7e+20, "distance_to_the_next_valence_band_eV": 0.01}, "ground_state": {"method": "r²SCAN", "program": "dft", "energy_above_hull_meV_per_atom": 0, "magnetic_order": "none"}, "notes_on_the_results": {"notes": ["Electrons: over 750 mₑ along c and 0.26 across that direction, with a harmonic mean of 0.39. Their density-of-states mass, with all bands and valleys, is 1.21 mₑ. At the edge's own wavevector, the next band lies 0.42 eV higher. Among the states within 0.1 eV of the edge, that vertical distance falls to about 0.34 eV.", "The gap of these bands, 1.16 eV, is well under HSE06's with spin–orbit coupling, 2.25, so a light band's mass is probably too light.", "The remaining notes are on the crystal's structure and ground state.", "The crystal's structure is within 0.1 Å of space group P4/m."], "on_the_method": {"known_error": "We have no test on bands as narrow as its holes', whose masses depend strongly on the functional, and whose real carriers often hop as small polarons."}}, "run_times": {"this_property": ["r²SCAN single point with band energies, 5 runs (20 atoms, 36 k-points): from 12 s (bands at 110 k-points) to 18 s (bands at 320 k-points) on 16 vCPUs (AMD EPYC), summing to 74 s.", "r²SCAN single point with band energies (20 atoms, 36 k-points, bands at 1 k-point): 16 s on 4 vCPUs (AMD EPYC).", "BoltzTraP2, band interpolation and Boltzmann transport (20 atoms, 8 bands, 624 irreducible k-points): 12 s on 4 vCPUs (AMD EPYC).", "Together these used 22 vCPU-minutes."]}}